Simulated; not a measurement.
{"series": "A free film of rutile (P4₂/mnm) SnO2 with (100) faces, 6 layers of cations thick, in a 2×1 cell, at its crystal's own lattice, with n × (HF taken up) on each face of the cell", "what_changes": "the number n", "about": "These values are gathered from the members' own records, and the series may have further members that aren't given here. A pair of members is compared in the methods that have both. The methods disagree on it if two put it in opposite orders, each by more than any stated margin, and it's otherwise too close to tell if one is within that margin. Signs are counted likewise. A percentage is null where the mean size is within the margin. Agreement between methods doesn't show that they're right.", "quantities": [{"quantity": "the mean surface energy of its two faces, against free HF at 0 K, in J/m²", "methods_and_checks": ["Single points, in VASP unless another code is named, on r²SCAN+rVV10 structures that the learned potential PET-MAD searched, at 0 K with static nuclei. One-shot HSE06 is HSE06's energy and levels on r²SCAN+rVV10's orbitals, without self-consistency. It hasn't been checked against measurements. A search with twice the effort, from another seed, found a lower form, by over 0.02 J/m², in 3 of 34 films with an ending or moved ions that keep their phase. The largest gain was 0.09 J/m², or 8% of their mean surface energy. The records give the forms so found, but a film with no such start may have missed as much."], "members": [{"member": "n = 2", "r²SCAN+rVV10": -0.524, "r²SCAN": -0.609, "PBEsol": -0.555, "LDA": -0.716, "one-shot HSE06": -0.518}, {"member": "n = 3", "note": "Some of its molecules are on no cation, and its levels depend on how those are turned, so they aren't compared.", "r²SCAN+rVV10": -0.763, "r²SCAN": -0.813, "PBEsol": -0.789, "LDA": -1.087, "one-shot HSE06": -0.685}], "agreement": {"margin": 0.02, "all methods": {"on_each_member's_sign": {"agree": 2, "disagree": 0}, "on_each_pair's_order": {"agree": 1, "disagree": 0}}, "r²SCAN against r²SCAN+rVV10": {"on_each_member's_sign": {"agree": 2, "disagree": 0}, "on_each_pair's_order": {"agree": 1, "disagree": 0}, "mean_difference": -0.0675, "mean_absolute_difference_as_percent_of_the_mean_size": 10.5, "mean_absolute_difference_in_changes_between_members_as_percent_of_their_mean_size": 14.6}, "PBEsol against r²SCAN+rVV10": {"on_each_member's_sign": {"agree": 2, "disagree": 0}, "on_each_pair's_order": {"agree": 1, "disagree": 0}, "mean_difference": -0.0285, "mean_absolute_difference_as_percent_of_the_mean_size": 4.4, "mean_absolute_difference_in_changes_between_members_as_percent_of_their_mean_size": 2.1}, "LDA against r²SCAN+rVV10": {"on_each_member's_sign": {"agree": 2, "disagree": 0}, "on_each_pair's_order": {"agree": 1, "disagree": 0}, "mean_difference": -0.258, "mean_absolute_difference_as_percent_of_the_mean_size": 40.1, "mean_absolute_difference_in_changes_between_members_as_percent_of_their_mean_size": 55.2}, "one-shot HSE06 against r²SCAN+rVV10": {"on_each_member's_sign": {"agree": 2, "disagree": 0}, "on_each_pair's_order": {"agree": 1, "disagree": 0}, "mean_difference": 0.042, "mean_absolute_difference_as_percent_of_the_mean_size": 6.5, "mean_absolute_difference_in_changes_between_members_as_percent_of_their_mean_size": 30.1}}}, {"quantity": "the film's energy over the compound's usual crystal, against free HF at 0 K, in meV per cation", "methods_and_checks": ["Single points, in VASP unless another code is named, on r²SCAN+rVV10 structures that the learned potential PET-MAD searched, at 0 K with static nuclei. One-shot HSE06 is HSE06's energy and levels on r²SCAN+rVV10's orbitals, without self-consistency. It hasn't been checked against measurements. A search with twice the effort, from another seed, found a lower form, by over 0.02 J/m², in 3 of 34 films with an ending or moved ions that keep their phase. The largest gain was 0.09 J/m², or 8% of their mean surface energy. The records give the forms so found, but a film with no such start may have missed as much."], "members": [{"member": "n = 2", "r²SCAN+rVV10": -165.7, "r²SCAN": -192.5, "PBEsol": -175.4, "LDA": -226.4, "one-shot HSE06": -163.6}, {"member": "n = 3", "note": "Some of its molecules are on no cation, and its levels depend on how those are turned, so they aren't compared.", "r²SCAN+rVV10": -241.2, "r²SCAN": -257.0, "PBEsol": -249.4, "LDA": -343.6, "one-shot HSE06": -216.7}], "agreement": {"margin": 3.0, "all methods": {"on_each_member's_sign": {"agree": 2, "disagree": 0}, "on_each_pair's_order": {"agree": 1, "disagree": 0}}, "r²SCAN against r²SCAN+rVV10": {"on_each_member's_sign": {"agree": 2, "disagree": 0}, "on_each_pair's_order": {"agree": 1, "disagree": 0}, "mean_difference": -21.3, "mean_absolute_difference_as_percent_of_the_mean_size": 10.5, "mean_absolute_difference_in_changes_between_members_as_percent_of_their_mean_size": 14.6}, "PBEsol against r²SCAN+rVV10": {"on_each_member's_sign": {"agree": 2, "disagree": 0}, "on_each_pair's_order": {"agree": 1, "disagree": 0}, "mean_difference": -8.95, "mean_absolute_difference_as_percent_of_the_mean_size": 4.4, "mean_absolute_difference_in_changes_between_members_as_percent_of_their_mean_size": 2.0}, "LDA against r²SCAN+rVV10": {"on_each_member's_sign": {"agree": 2, "disagree": 0}, "on_each_pair's_order": {"agree": 1, "disagree": 0}, "mean_difference": -81.6, "mean_absolute_difference_as_percent_of_the_mean_size": 40.1, "mean_absolute_difference_in_changes_between_members_as_percent_of_their_mean_size": 55.2}, "one-shot HSE06 against r²SCAN+rVV10": {"on_each_member's_sign": {"agree": 2, "disagree": 0}, "on_each_pair's_order": {"agree": 1, "disagree": 0}, "mean_difference": 13.3, "mean_absolute_difference_as_percent_of_the_mean_size": 6.5, "mean_absolute_difference_in_changes_between_members_as_percent_of_their_mean_size": 29.7}}}, {"quantity": "the energy of the change from the bare film, against free HF at 0 K, in eV for each (HF taken up)", "methods_and_checks": ["Single points, in VASP unless another code is named, on r²SCAN+rVV10 structures that the learned potential PET-MAD searched, at 0 K with static nuclei. One-shot HSE06 is HSE06's energy and levels on r²SCAN+rVV10's orbitals, without self-consistency. It hasn't been checked against measurements. A search with twice the effort, from another seed, found a lower form, by over 0.02 J/m², in 3 of 34 films with an ending or moved ions that keep their phase. The largest gain was 0.09 J/m², or 8% of their mean surface energy. The records give the forms so found, but a film with no such start may have missed as much."], "members": [{"member": "n = 2", "r²SCAN+rVV10": -2.092, "r²SCAN": -1.955, "PBEsol": -1.728, "LDA": -2.137, "one-shot HSE06": -1.765}, {"member": "n = 3", "note": "Some of its molecules are on no cation, and its levels depend on how those are turned, so they aren't compared.", "r²SCAN+rVV10": -1.546, "r²SCAN": -1.432, "PBEsol": -1.3, "LDA": -1.659, "one-shot HSE06": -1.283}], "agreement": {"margin": 0.03, "all methods": {"on_each_member's_sign": {"agree": 2, "disagree": 0}, "on_each_pair's_order": {"agree": 1, "disagree": 0}}, "r²SCAN against r²SCAN+rVV10": {"on_each_member's_sign": {"agree": 2, "disagree": 0}, "on_each_pair's_order": {"agree": 1, "disagree": 0}, "mean_difference": 0.126, "mean_absolute_difference_as_percent_of_the_mean_size": 6.9, "mean_absolute_difference_in_changes_between_members_as_percent_of_their_mean_size": 4.2}, "PBEsol against r²SCAN+rVV10": {"on_each_member's_sign": {"agree": 2, "disagree": 0}, "on_each_pair's_order": {"agree": 1, "disagree": 0}, "mean_difference": 0.305, "mean_absolute_difference_as_percent_of_the_mean_size": 16.8, "mean_absolute_difference_in_changes_between_members_as_percent_of_their_mean_size": 21.6}, "LDA against r²SCAN+rVV10": {"on_each_member's_sign": {"agree": 2, "disagree": 0}, "on_each_pair's_order": {"agree": 1, "disagree": 0}, "mean_difference": -0.079, "mean_absolute_difference_as_percent_of_the_mean_size": 4.3, "mean_absolute_difference_in_changes_between_members_as_percent_of_their_mean_size": 12.5}, "one-shot HSE06 against r²SCAN+rVV10": {"on_each_member's_sign": {"agree": 2, "disagree": 0}, "on_each_pair's_order": {"agree": 1, "disagree": 0}, "mean_difference": 0.295, "mean_absolute_difference_as_percent_of_the_mean_size": 16.2, "mean_absolute_difference_in_changes_between_members_as_percent_of_their_mean_size": 11.7}}}, {"quantity": "the mean surface stress, in N/m", "methods_and_checks": ["Single points, in VASP unless another code is named, on r²SCAN+rVV10 structures that the learned potential PET-MAD searched, at 0 K with static nuclei. One-shot HSE06 is HSE06's energy and levels on r²SCAN+rVV10's orbitals, without self-consistency. It hasn't been checked against measurements. A search with twice the effort, from another seed, found a lower form, by over 0.02 J/m², in 3 of 34 films with an ending or moved ions that keep their phase. The largest gain was 0.09 J/m², or 8% of their mean surface energy. The records give the forms so found, but a film with no such start may have missed as much."], "members": [{"member": "n = 2", "r²SCAN+rVV10": 0.4}, {"member": "n = 3", "note": "Some of its molecules are on no cation, and its levels depend on how those are turned, so they aren't compared.", "r²SCAN+rVV10": -0.12}]}]}